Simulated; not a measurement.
{"property": "local vibrational modes of a defect", "host": "monoclinic ZrO₂", "formula": "ZrO2", "defect": "Nb on a site of Zr paired with Si on a site of Zr", "symbol": "Nb_Zr–Si_Zr", "charge": "-1", "space_group_of_the_host": "P2_1/c", "series": ["Local modes of Si on a site of Zr paired with another defect, in monoclinic ZrO₂", "Local modes of Nb_Zr–Si_Zr in monoclinic ZrO₂, by charge", "Local modes of Nb_Zr–Si_Zr(-1) across hosts"], "method": "Every value is calculated by DFT, and not measured, in the plane-wave PAW program VASP 6.6.1, and is in the meta-GGA r²SCAN unless it's under another method's name. The cell has 72 sites, on the lattice of r²SCAN in our DFT code, with one mean-value k-point, a cutoff of 500 eV and the PAW files Nb_sv_GW, O_GW_new, Si and Zr_sv_GW. Its charge has a uniform background, and its forces no correction for that. Each run began with a rough one in PBEsol, from neutral atoms, whose mismatch in charge can set off a BRMIX warning there. The form and spin that it starts from were the lowest at this charge in HSE06, in a search of many sites, shapes and spins in our DFT code, on an earlier build, in which this charge is stable for some Fermi levels. That leaves out states whose carrier spreads into the host's bands. Such a search misses a lower form in about 4% of cases. r²SCAN relaxed that start, and moved the light atom (Si#1) by ±0.02 Å along three axes. The other force constants began as the perfect supercell's in r²SCAN, with guessed springs for new bonds. Those that a local mode needs were then calculated, by further moves along it, until at least 95% of it lay along calculated moves. That analysis is by our own code. To compare methods, the screened hybrid HSE06 and the GGAs PBEsol and RPBE were each set to relax the defect in that cell, and to move it there along the highest of those modes, up to three (only the highest of a degenerate set), allowing for a small change in their shape. As a check, r²SCAN did the same in a larger cell, of 144 sites. All keep that one lattice. Each method's own would change its values. There is no dispersion term, spin–orbit coupling, temperature or zero-point expansion of the lattice.", "lab_check": "For modes of heavier atoms, r²SCAN passed a check against 45 measured lines in semiconductors, with none in an oxide. It found no mode for one. Its harmonic values of the rest were 2.0% off on average and 9% at worst, and its changes between defects in one host were 8% off, with the right sign in 269 of the 270 that were over 3%. HSE06 was about 2% off, and PBEsol and RPBE 3 to 4% too low. Over both H and heavier atoms, 45 isotope shifts were 4.6% off. Most of the measured lines were read in abstracts, reviews and tables, and no mode in a gap of the host's bands was among them.", "known_error": "In 95 defects in oxides, nitrides and other crystals with wide gaps, a cell of about twice this size changed local modes by 0.5% on average and 2.6% at most, but for one that relaxed otherwise. A 2×2×2 k-mesh changed those of about 120 defects by 0.2% on average and 3% at most. Harder PAW files at 950 eV changed 115 defects' modes by 0.5% on average and 7% at most. Moving every atom changed three defects' by at most 0.2%. A mode near a band's edge can count as local in one cell and not in another, and one can be missed if it's weakly localised, above all in a gap, or if it lies mostly on a displaced neighbour. Under 1,000 cm⁻¹ HSE06's values, which come from its forces, are now and then rough. ", "definitions": "A local mode here lies outside the perfect crystal's phonon bands (over 1% above their top, or in a gap and 2.5% clear of them), and has at least 30% of its kinetic energy on the light atoms and their neighbours. The defect's other atoms may have modes of their own, which are given apart, and only where they were calculated and lie over 2% above the bands. The point group is that of the atoms within about 3 Å of the defect, to 0.05 Å. Modes that it makes degenerate are given as one, at their mean, since the cell's shape and its k-points can split them, and can lower the point group too. Wavenumbers are harmonic unless they're called anharmonic, and are for each element's commonest isotope. Whether a mode shows in infrared absorption or Raman scattering isn't calculated. A light atom's force constants and own wavenumbers are with every other atom held, along its three principal axes, and aren't lines of a spectrum. Its quartiles are those of the wavenumbers among which its kinetic energy along that axis is shared once all atoms move. Inside the host's bands these are rough, since they rest mostly on the perfect crystal's force constants, and are no sharp lines. A small v is a vacancy.", "structure_in_r²SCAN": {"shape": "One Si lies 0.57 Å from a 7-fold site of Zr, with 4 O at 1.64 to 1.70 Å. One Nb lies on a 7-fold site of Zr, with 7 O at 2.14 to 2.28 Å. Those two atoms are 3.57 Å apart.", "point_group": "C1", "atoms_Å": {"Si#1": "0.000 0.000 0.000", "O#2": "-1.286 -0.986 -0.261", "O#3": "-0.556 1.376 0.731", "O#4": "1.045 -0.923 0.960", "O#5": "-0.059 0.540 -1.606", "Nb#6": "1.062 2.160 -2.637"}, "largest_force_left_eV/Å": 0.006}, "electrons_in_r²SCAN": {"net_spin_μB": 2, "moments_in_the_atoms'_spheres_μB": {"Nb#6": 1.27}, "least_gap_within_one_spin_at_the_k_point_eV": 0.93, "energies_of_other_net_spins_above_it_unrelaxed_eV": {"0 μB, with every electron paired (opposed spins weren't tried, and may lie lower)": 0.89, "4 μB": 4.37}}, "top_of_the_host's_phonon_bands_in_r²SCAN": "806 cm⁻¹, from the force constants of a perfect cell of 144 sites. Those lack the long-range field of the longest longitudinal optical waves, which may lie higher, or in a gap. Without that field a gap among the optical bands can also close, and a mode in it then isn't listed.", "local_modes": [{"r²SCAN_wavenumber_cm⁻¹": 943, "degeneracy": 1, "lies": "17% above the host's phonon bands", "motion": "It mainly stretches O#2–Si#1.", "shares_of_its_kinetic_energy": {"O#2": 0.72, "Si#1": 0.18, "O#5": 0.05}, "moves_for_a_longest_of_1": {"Si#1": "0.28 0.22 0.14", "O#2": "-0.75 -0.66 -0.02", "O#5": "0.07 0.13 -0.22"}, "changes_of_bonds_with_those_moves": {"Si#1–O#2": 1.36, "Si#1–O#3": -0.12, "Si#1–O#4": -0.11, "Si#1–O#5": 0.32}, "isotopes_in_r²SCAN": [{"change": "³⁰Si in place of ²⁸Si at Si#1", "wavenumber_cm⁻¹": 938, "shift_cm⁻¹": -5.5}, {"change": "¹⁸O in place of ¹⁶O at O#2", "wavenumber_cm⁻¹": 905, "shift_cm⁻¹": -37.9}], "by_method_cm⁻¹": {"r²SCAN": 943, "HSE06": 946, "PBEsol": 897, "RPBE": 910, "r²SCAN in the larger cell": 933}, "methods'_range_as_%_of_their_mean": 5.3}, {"r²SCAN_wavenumber_cm⁻¹": 863, "degeneracy": 1, "lies": "7% above the host's phonon bands", "motion": "It mainly stretches O#3–Si#1.", "shares_of_its_kinetic_energy": {"O#3": 0.62, "Si#1": 0.26, "O#5": 0.04}, "moves_for_a_longest_of_1": {"Si#1": "0.14 -0.45 -0.12", "O#2": "-0.05 -0.05 0.01", "O#3": "-0.28 0.79 0.54", "O#4": "-0.03 0.06 -0.02", "O#5": "0.03 0.08 -0.22"}, "changes_of_bonds_with_those_moves": {"Si#1–O#2": -0.12, "Si#1–O#3": 1.47, "Si#1–O#4": -0.33, "Si#1–O#5": 0.27}, "isotopes_in_r²SCAN": [{"change": "³⁰Si in place of ²⁸Si at Si#1", "wavenumber_cm⁻¹": 856, "shift_cm⁻¹": -7.3}, {"change": "¹⁸O in place of ¹⁶O at O#3", "wavenumber_cm⁻¹": 835, "shift_cm⁻¹": -28.5}], "by_method_cm⁻¹": {"r²SCAN": 863, "HSE06": 869, "PBEsol": 823, "RPBE": 832, "r²SCAN in the larger cell": 855}, "methods'_range_as_%_of_their_mean": 5.4}], "light_atoms_in_r²SCAN": [{"atom": "Si#1", "neighbours_Å": {"O#2": 1.641, "O#3": 1.654, "O#4": 1.693, "O#5": 1.696}, "principal_axes": [{"axis": "-0.56 -0.51 -0.65", "force_constant_eV/Å²": 40.8, "own_wavenumber_cm⁻¹": 630, "quartiles_cm⁻¹": [380, 560, 790]}, {"axis": "0.38 -0.86 0.34", "force_constant_eV/Å²": 37.5, "own_wavenumber_cm⁻¹": 603, "quartiles_cm⁻¹": [330, 530, 790]}, {"axis": "0.73 0.06 -0.68", "force_constant_eV/Å²": 27.1, "own_wavenumber_cm⁻¹": 513, "quartiles_cm⁻¹": [250, 410, 710]}]}], "bonds_by_method_Å": {"mean from Si#1 to O#2, O#3, O#4 and O#5": {"r²SCAN": 1.671, "HSE06": 1.668, "PBEsol": 1.691, "RPBE": 1.689, "r²SCAN in the larger cell": 1.674}}, "host_crystal": {"primitive_cell_Å": ["5.1534 0.0000 -0.0098", "0.0000 5.2249 0.0000", "-0.8617 0.0000 5.2606"], "supercell_matrices": {"72 sites": [[-1, 1, 1], [-1, -1, 1], [1, 0, 2]]}}, "run_times": ["r²SCAN relaxation, force constants and local modes, in VASP, in the small cell (72 atoms): 4,992 s on 16 vCPUs (AMD EPYC).", "HSE06 relaxation and displacements, in VASP, in the small cell (72 atoms): 15,365 s on 32 vCPUs (AMD EPYC).", "PBEsol relaxation and displacements, in VASP, in the small cell (72 atoms): 1,350 s on 16 vCPUs (AMD EPYC).", "RPBE relaxation and displacements, in VASP, in the small cell (72 atoms): 1,635 s on 16 vCPUs (AMD EPYC).", "r²SCAN relaxation and displacements, in VASP, in the main cell (144 atoms): 4,701 s on 32 vCPUs (AMD EPYC).", "r²SCAN single point at another spin, in VASP, in the small cell, 2 runs (72 atoms): 195 to 230 s each on 16 vCPUs (AMD EPYC)."]}